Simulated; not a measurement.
{"material": "P6₃/mmc Lu(0001) on P-3m1 CaZn₂As₂(0001)", "family": "metals on semiconductors and insulators", "design": {"substrate": "CaZn2As2", "film": "Lu", "fit": 1}, "method": "One abrupt interface between two stoichiometric slabs in vacuum, at 0 K, with the film strained to the substrate. Indices are on the axes of each space group's standard setting. Each crystal was relaxed beforehand in r²SCAN+rVV10 in VASP. The learned potential PET-MAD ranked its faces and endings, and with D3 chose the arrangement, and but for magnetic metals and some other magnets set the film's thinning and inner displacements and each slab's far face, which DFT holds as they are. r²SCAN+rVV10 in our DFT code (PAW, 480 eV, dipole correction) relaxed up to 6 Å on each side of the interface, and the same atoms of each slab alone, for up to three pairs of endings. The values are those of the pair with the highest work of separation less the cost of its two cuts, which is the potential's less what the bare slabs gain in DFT. Band edges are those of the unstrained bulk crystals in HSE06, plus any spin–orbit shift from r²SCAN in VASP, lined up by the atoms' potentials in each slab's middle, and followed to the interface along any field there.", "check_against_measurements": {"summary": "The barriers were compared with published measurements on 249 pairs, whatever face was measured and with a pair's two barriers related by its measured gap, and were 0.45 eV off for electrons and 0.53 for holes (root mean square), with the largest misses on wide gaps. Their differences between two substrates under one metal beat predicting none, though for electrons only narrowly without the gaps of over 5 eV, but those between two metals on one substrate didn't: they were 0.44 eV off against 0.38, though 70% of those measured at 0.2 eV or more had the right sign. The works were compared with those of 62 pairs, mostly from liquid drops on ceramics or glass and then raised by 28% (the median by which the solid metals' calculated surface energies exceed their liquids' measured surface tensions), and were 0.76 J/m² too high on average, most of all on nitrides, SiC and diamond, and their differences were worse than predicting none (1.04 against 0.54 J/m²). The dipole is unchecked. Where two metals' barriers were calculated to differ by 0.65 eV or more, the measured difference was typically a third of that, so a ranking of metals is the calculation's, and may not hold in real contacts. The 25 electron barriers that were calculated at 0.6 eV or less, with 1.5 eV or more for holes, were 0.5 eV too low on average. About a fifth of the library was added after this comparison: most of its magnets, ordered alloys and semimetals, every crystal of over 24 atoms, and those with Pr, Nd or a noble gas. Eleven electron barriers with those metals, seven of them Cr's, were then 0.77 eV off, or 0.43 without Cr on BN, which was 2.2 eV too low. Three more were stopped unfinished.", "properties": {"electron barrier": {"bar": "missed, with an error in a change of substrate of 0.63 eV, against a bar of 0.40 and 1.31 for predicting no change", "least_change_taken_as_resolved": "0.65 eV"}, "hole barrier": {"bar": "missed, with an error in a change of substrate of 0.80 eV, against a bar of 0.40 and 1.71 for predicting no change", "least_change_taken_as_resolved": "0.8 eV"}}, "failed": {"a barrier's change between two metals on one substrate": "an error of 0.44 eV, against a bar of 0.40 and 0.38 for predicting no change", "work of separation": "an error in a change of 1.04 J/m², against a bar of 0.45 and 0.54 for predicting no change"}}, "known_limit": "Against measurements of liquid metals on crystals with a gap, this method's works of separation did worse than predicting no change. They are those of ideal, clean faces, and can be many times the measured ones, above all on diamond, SiC and nitrides. Where our DFT code holds a lanthanide's 4f shell in the core, it uses pslibrary's PAW files with an added f projector. That projector was set by agreement with VASP, so a repeat in VASP isn't wholly independent.", "warnings": ["The 4f electrons of Lu are held in the core, as for a trivalent atom, by pslibrary's PAW files with an added f projector that was set by agreement with VASP.", "Nothing tests how far the two crystals would react in time, or whether this interface could be grown. Other faces, endings or oxygen contents can give very different values."], "substrate": {"formula": "CaZn2As2", "space_group": "P-3m1", "lattice_lengths_A": [4.134, 4.134, 6.963], "face": "(0001)", "cells_in_the_ending": 1, "outer_planes_before_relaxing": "Zn, As at 0.8 Å, Ca at 2.6 Å", "on_the_relaxed_bare_face": "each element's outermost atom lies at a depth of 0.0 Å for Zn, 0.4 Å for As and 2.3 Å for Ca", "hse06_gap_eV": 1.21, "r2scan_rvv10_gap_without_spin_orbit_coupling_eV": 0.89, "spin_orbit_coupling_included": true, "bare_ionisation_energy_eV": 4.57, "bare_electron_affinity_eV": 3.36}, "film": {"formula": "Lu", "space_group": "P6_3/mmc", "lattice_lengths_A": [3.5, 3.5, 5.46], "face": "(0001)", "cells_in_the_ending": 1, "outer_planes_before_relaxing": "Lu, Lu at 2.7 Å", "note": "The lattice lengths are the unstrained crystal's, and the bare levels the strained film's.", "bare_work_function_eV": 3.42}, "fit": "4 cells of Lu(0001) on 3 of CaZn₂As₂(0001), with [2-1-10] along [1-100], in 44.4 Å² and 80 atoms; the film is strained by +2.3% and +2.3% in the plane and −1.1% along its normal", "values": {"electron_barrier_eV": 0.86, "hole_barrier_eV": 0.36, "work_of_separation_J_per_m2": 2.26, "shortest_distance_across_A": 2.71, "interface_dipole_eV": -0.79}, "standard_errors": {}, "definitions": {"electron_barrier_eV": "The substrate's conduction edge less the Fermi level.", "hole_barrier_eV": "The Fermi level less the substrate's valence edge.", "work_of_separation_J_per_m2": "The energy to part the interface into two relaxed slabs, with the film still strained.", "shortest_distance_across_A": "The shortest distance between an atom of the substrate and one of the film.", "interface_dipole_eV": "How far joining raises the film's levels against the substrate's, from where a common vacuum level puts them."}, "search": ["the learned potential PET-MAD, with D3's dispersion, relaxed 32 placings, and has a work of separation of 2.23 J/m² for this one", "CaZn₂As₂ ends, before relaxing and in one cell of its face, in Zn, As at 0.8 Å, Ca at 2.6 Å", "Lu ends, before relaxing and in one cell of its face, in Lu, Lu at 2.7 Å"], "other_endings": [], "bonding": "shortest distance across 2.71 Å (Lu–Zn, the film's atom first); contacts within 1.17 times their covalent radii and 0.7 Å of both atoms' shortest: Lu–Zn 27.0 per nm² at 2.71–3.35 Å, Lu–As 13.5 per nm² at 3.04–3.11 Å", "structure": {"cell_A": [[0.0, 7.16, 0.0], [-6.2, -3.58, 0.0], [0.0, 0.0, 51.84]], "symbols": "Zn As Ca As Zn Zn As Ca As Zn Zn As Ca As Zn Zn As Ca As Zn Zn As Ca As Zn Zn As Ca As Zn Zn As Ca As Zn Zn As Ca As Zn Zn As Ca As Zn Zn As Ca As Zn Zn As Ca As Zn Zn As Ca As Zn Lu Lu Lu Lu Lu Lu Lu Lu Lu Lu Lu Lu Lu Lu Lu Lu Lu Lu Lu Lu", "substrate_atoms": 60, "positions_from_the_learned_potential_A": [[-2.07, 1.19, 6.75], [-4.14, 2.39, 7.13], [-4.13, 0.0, 9.06], [-2.07, 1.19, 10.87], [-4.13, 2.39, 11.63], [-2.07, 1.19, 13.45], [-4.13, 2.39, 14.22], [-4.13, -0.0, 16.02], [-2.07, 1.19, 17.82], [-4.13, 2.39, 18.6], [-2.07, 1.19, 20.41], [-4.13, 2.39, 21.18], [-4.13, -0.0, 22.98], [-2.07, 1.19, 24.79], [-4.13, 2.39, 25.56], [-2.07, 1.19, 27.37], [-4.12, 2.38, 28.14], [-4.27, -0.07, 29.96], [-2.07, 1.2, 31.19], [-3.74, 2.19, 32.57], [-4.13, -2.39, 6.75], [-0.0, 2.39, 7.13], [-6.2, -3.57, 9.06], [-4.13, -2.39, 10.87], [-6.2, -1.19, 11.63], [-4.13, -2.39, 13.45], [-6.2, -1.19, 14.22], [0.0, 0.0, 16.02], [-4.13, -2.39, 17.82], [-6.2, -1.19, 18.6], [-4.13, -2.39, 20.41], [-6.2, -1.19, 21.18], [0.0, 0.0, 22.98], [-4.13, -2.39, 24.79], [-6.2, -1.19, 25.56], [-4.13, -2.39, 27.37], [-0.02, 2.38, 28.14], [-6.07, 3.5, 29.96], [-4.14, -2.39, 32.09], [-0.39, 2.17, 32.58], [-6.2, 1.19, 6.75], [-2.07, -1.19, 7.13], [-2.06, 3.58, 9.06], [-0.0, 4.77, 10.87], [-2.07, 5.97, 11.63], [0.0, 4.77, 13.45], [-2.07, 5.97, 14.22], [-2.07, 3.58, 16.02], [0.0, 4.77, 17.82], [-2.07, 5.97, 18.6], [0.0, 4.77, 20.41], [-2.07, 5.97, 21.18], [-2.07, 3.58, 22.98], [0.0, 4.77, 24.79], [-2.07, 5.97, 25.56], [0.0, 4.77, 27.37], [-2.07, -1.17, 28.14], [-2.07, 3.73, 29.96], [-0.0, 4.77, 32.08], [-2.09, -0.75, 32.56], [-5.17, 3.0, 45.09], [-6.2, -2.37, 42.5], [-5.16, 3.01, 39.82], [-6.15, -2.23, 37.18], [-5.51, 3.18, 34.36], [-5.17, -0.58, 45.09], [-6.2, 1.21, 42.5], [-5.16, -0.57, 39.82], [-6.2, 1.22, 37.12], [-4.84, -0.37, 34.37], [-2.07, 4.79, 45.09], [-3.1, -0.58, 42.5], [-2.06, 4.8, 39.82], [-3.02, -0.68, 37.19], [-2.05, 4.41, 34.39], [-2.07, 1.21, 45.09], [-3.1, 3.0, 42.5], [-2.06, 1.22, 39.82], [-3.24, 2.98, 37.18], [-2.08, 1.19, 34.76]], "relaxed_positions_A": [[-2.07, 1.19, 6.75], [-4.14, 2.39, 7.13], [-4.13, 0.0, 9.06], [-2.07, 1.19, 10.87], [-4.13, 2.39, 11.63], [-2.07, 1.19, 13.45], [-4.13, 2.39, 14.22], [-4.13, 0.0, 16.02], [-2.07, 1.19, 17.82], [-4.13, 2.39, 18.6], [-2.07, 1.19, 20.41], [-4.13, 2.39, 21.18], [-4.13, 0.0, 22.98], [-2.07, 1.19, 24.79], [-4.13, 2.39, 25.56], [-2.07, 1.19, 27.37], [-4.11, 2.38, 28.14], [-4.27, -0.08, 29.95], [-2.07, 1.2, 31.11], [-3.68, 2.16, 32.61], [-4.13, -2.39, 6.75], [-0.0, 2.39, 7.13], [-6.2, -3.57, 9.06], [-4.13, -2.39, 10.87], [-6.2, -1.19, 11.63], [-4.13, -2.39, 13.45], [-6.2, -1.19, 14.22], [0.0, 0.0, 16.02], [-4.13, -2.39, 17.82], [-6.2, -1.19, 18.6], [-4.13, -2.39, 20.41], [-6.2, -1.19, 21.18], [0.0, 0.0, 22.98], [-4.13, -2.39, 24.79], [-6.2, -1.19, 25.56], [-4.13, -2.39, 27.37], [-0.02, 2.38, 28.14], [-6.06, 3.5, 29.95], [-4.13, -2.38, 32.15], [-0.43, 2.11, 32.61], [-6.2, 1.19, 6.75], [-2.07, -1.19, 7.13], [-2.06, 3.58, 9.06], [-0.0, 4.77, 10.87], [-2.07, 5.97, 11.63], [0.0, 4.77, 13.45], [-2.07, 5.97, 14.22], [-2.07, 3.58, 16.02], [0.0, 4.77, 17.82], [-2.07, 5.97, 18.6], [0.0, 4.77, 20.41], [-2.07, 5.97, 21.18], [-2.07, 3.58, 22.98], [0.0, 4.77, 24.79], [-2.07, 5.97, 25.56], [0.0, 4.77, 27.37], [-2.07, -1.17, 28.14], [-2.07, 3.74, 29.95], [-0.0, 4.78, 32.16], [-2.1, -0.68, 32.61], [-5.18, 2.98, 45.26], [-6.2, -2.39, 42.66], [-5.17, 2.99, 39.99], [-6.17, -2.31, 37.34], [-5.47, 3.12, 34.4], [-5.18, -0.6, 45.26], [-6.2, 1.19, 42.66], [-5.17, -0.59, 39.99], [-6.2, 1.2, 37.22], [-4.9, -0.39, 34.4], [-2.08, 4.77, 45.26], [-3.1, -0.6, 42.66], [-2.07, 4.78, 39.99], [-3.06, -0.66, 37.34], [-2.03, 4.45, 34.4], [-2.08, 1.19, 45.26], [-3.1, 2.98, 42.66], [-2.07, 1.2, 39.99], [-3.18, 2.98, 37.34], [-2.07, 1.2, 34.9]], "largest_force_eV_per_A": 0.047}, "run_times": ["structure search with the learned potential PET-MAD and D3 (80 atoms): 163 s on 16 vCPUs (AMD EPYC).", "r²SCAN+rVV10 potentials and edges of a bulk crystal in our DFT code (5 atoms): 8 s on 16 vCPUs (Intel Xeon).", "HSE06 band edges of a bulk crystal in our DFT code (5 atoms): 12 s on 16 vCPUs (Intel Xeon).", "r²SCAN+rVV10 relaxation of a slab in our DFT code, 3 runs (20 to 80 atoms): 105 to 6,259 s each on 16 vCPUs (Intel Xeon).", "r²SCAN+rVV10 single point of a slab in our DFT code, 2 runs (20 to 80 atoms): 65 to 1,712 s each on 16 vCPUs (Intel Xeon).", "r²SCAN+rVV10 relaxation of a slab in our DFT code (60 atoms): 129 s on 16 vCPUs (Intel Xeon).", "r²SCAN+rVV10 single point of a slab in our DFT code (60 atoms): 216 s on 16 vCPUs (Intel Xeon)."]}